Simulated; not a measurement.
{"formula": "FrLiSO3·2H2O", "space_group": "Cm", "property": "orbital make-up of the electronic states", "method": {"name": "r²SCAN, with Löwdin's projections of the states", "program": "our DFT code", "known_error": "In our tests on 61 crystals, our DFT code and VASP agreed within 0.05 eV on a centre and 1 point on a share nine times in ten, but another choice of orbitals often changes a share by 10 to 60% of itself, and typically moves a centre by 0.1 eV, or by 0.3 for an early metal's d and 0.7 for a metal's p."}, "notes": ["Our DFT code projects the states on free atoms' orbitals, made orthogonal by Löwdin's method, and our own script averages over energy, so counts and shares are approximate.", "A shell's centre is the mean energy of the middle 80% of its filled states, over all its element's atoms, and its marks are the means around their 10% and 90% points. Its count includes its share of the bonds, so a formally empty shell has one too.", "What a shell has below the lowest energy that is counted, as in the 2s bands of N, O and F, is left out, so its count can be short.", "Energies are from the valence-band top, and states are counted down to −12 eV. A shell may have gaps between its marks, so its centre is a mean and needn't be a level. Weight in a distant band can pull a mark far out, and the centre too.", "The shares of the highest filled and the lowest empty state are means over any states that are degenerate with them. Those within 0.3 eV can differ, since a flatter band nearby can outweigh that state.", "The values leave out spin–orbit coupling.", "The remaining notes are on the crystal's structure and ground state.", "Nearly all the compounds of Fr from which the hull is built are copies of like elements' compounds, so a missing competing phase is likelier than usual.", "The gap in r²SCAN is typically 20 to 30% too narrow, by our tests."], "caution": "Some of these results are doubtful; see the notes after them.", "structure": {"cell": {"a": 12.153, "b": 5.703, "c": 4.777, "beta": 109.08}, "sites": [["Fr", "2a", 0, 0, 0], ["Li", "2a", 0.3255, 0, 0.3859], ["H", "2a", 0.5433, 0, 0.4413], ["H", "2a", 0.5454, 0, 0.7757], ["H", "4b", 0.2442, 0.1338, 0.7965], ["S", "2a", 0.7409, 0, 0.2869], ["O", "2a", 0.2361, 0, 0.6623], ["O", "2a", 0.4939, 0, 0.5685], ["O", "2a", 0.6073, 0, 0.1631], ["O", "4b", 0.2785, 0.2856, 0.1468]], "relaxed_in": "r²SCAN", "starting_structure": "a guess, made by putting other elements into another crystal's structure, with its cell estimated from like compounds, by learned potentials and a fit to DFT's volumes"}, "values": {"filled_shells": {"H 1s": {"electrons_per_atom": 0.4, "centre_eV": -7.77, "lower_mark_eV": -9.0, "upper_mark_eV": -4.7}, "S 3p": {"electrons_per_atom": 2.1, "centre_eV": -5.08, "lower_mark_eV": -7.2, "upper_mark_eV": -0.2}, "O 2p": {"electrons_per_atom": 5.0, "centre_eV": -3.86, "lower_mark_eV": -7.9, "upper_mark_eV": -1.3}}, "shares_within_0.3_eV_of_the_valence_band_top_percent": {"O 2p": 58, "S 3p": 21, "H 1s": 2, "the rest": 20}, "shares_within_0.3_eV_of_the_conduction_band_bottom_percent": {"O 2p": 7, "S 3p": 6, "H 1s": 3, "the rest": 83}, "shares_of_the_highest_filled_state_percent": {"O 2p": 59, "S 3p": 20, "H 1s": 1, "the rest": 19}, "shares_of_the_lowest_empty_state_percent": {"S 3p": 4, "O 2p": 4, "H 1s": 3, "the rest": 89}}, "ground_state": {"method": "r²SCAN", "program": "our DFT code", "energy_above_hull_meV_per_atom": 47, "magnetic_order": "none"}, "notes_on_the_results": {"notes": ["The rest of the states lies in shells that aren't named, such as most elements' outer s, or in no orbital, as between the atoms. At the conduction-band bottom it is so large that the named shells are a poor description. Most metals' empty p shells aren't projected on, so their neighbours' counts and shares take in part of that weight."]}, "run_times": {"this_property": ["Our DFT code, r²SCAN single point with density of states (12 atoms, 150 k-points, 1,452-point k-mesh for the density of states): 55 s on 16 vCPUs (Intel Xeon)."]}}